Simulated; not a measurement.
{"property": "cleavage", "host": "BeSe", "host_structure": "zinc-blende", "plane": "(1 0 0)", "series": ["The cleavage of zinc-blende BeSe", "The cleavage of zinc-blende crystals on (1 0 0)"], "definition": "The work of separation is the energy to part the crystal at a cut, per unit area, and so is the sum of the two new faces' energies. The rigid one moves the two sides apart with no atom relaxed, and the traction is its slope with the opening. The cut is the one with the lowest relaxed work that was found in the plane's own cell, and the lowest work also counts any wider cell that was searched. Griffith's toughness is the stress intensity at which a sharp mode-I crack on this plane releases the lowest work, by anisotropic elasticity in plane strain. It is given as a range over the directions of the crack's front. It leaves out lattice trapping and plastic flow, so a ductile metal's real toughness is far higher. The z axis is the plane's normal, so a slab's upper face is (1 0 0).", "method": "r²SCAN in VASP 6.6.1 (a patched build), on 14 atoms that are 18.1 Å thick, in a cell of 3.65 × 3.65 Å, with about 12.5 Å of vacuum once they're apart. The learned potential PET-MAD ranked 1 cut of the plane's own cell, and searched the lowest for other forms, in 58 relaxations from shakes and bursts of heat. It searched 3 doubled cells and the 2×2 one likewise, for reconstructions and stepped cuts, in 6298 more. r²SCAN then relaxed the starts that are listed, and every value and structure here is DFT's. No atom was added or removed, and a reconstruction of a longer period would be missed. Proposed forms in which a layer peels off were left out, since in a metastable crystal they begin another phase. So were clean faces on which the search's heat or hard shakes had put an atom on another element's site, or sunk one metal below another, which takes diffusion. The slab's middle, with 4 of its atoms, was held as in the crystal. The rest was relaxed on 49 k-points, and the energy is on 98 k-points, with Gaussian smearing of 0.1 eV and, where its faces differ, a dipole correction. A relaxation had that only if the slab has a gap and its two vacuum levels differ by over 1 eV. The closed cell has the same points in the plane, and its cut was opened by lengthening its third vector, with fewer points along that as it opens. All values are from plane waves to 600 eV and the PAW datasets Be and Se_GW. Stresses were corrected for the basis's Pulay stress. Moments, parallel on each face, were tried on the atoms that lose bonds, in the rigid cut and in any low slab with a gap under 0.6 eV. A magnetic state is given if it's over 4 meV lower, so where moments are just setting in, a traction can be too high by a few per cent of the peak. PBEsol and r²SCAN+rVV10 repeated the key energies, and the traction at r²SCAN's peak, as single points on its structures, strained to their own lattices, but for r²SCAN+rVV10, which is on r²SCAN's. HSE06 repeated the relaxed work on the unstrained structures and 16 k-points, with r²SCAN's change to the finer mesh added. The other functionals had the starting moments of r²SCAN's magnetic states, and tried no others. Bader's charges are from critic2. Neighbours are listed out to 2.73 Å, or to 1.22 times the nearest one's distance if that is more, and gaps are those on the k-mesh. There is no spin–orbit coupling, zero-point motion or temperature.", "known_errors": "On the cases calculated so far, the main method missed its check against published measurements, most of them taken from abstracts or at second hand: Griffith's toughness was off by 31% (0.18 MPa√m) at the median of 37 measured planes of brittle crystals, and too low in 25, and the order was right in 92% of the pairs whose measurements differ by over 30%. The plane of lowest toughness was one that is seen to cleave most readily in 36 of 47 crystals. In a sample of planes, a finer k-mesh or a thicker slab moved the work by under 1%, but by 3% where a face reconstructs deeply. Single points in a second code, our DFT code, on the same structures gave most works within 2%, and all within about 4%. With dispersion a slab still attracts its images: twice the vacuum raised such functionals' works by up to 0.013 J/m², which is 3% of a layered crystal's. A harder search of the wider cells was then added wherever a wider form competes, except in metallic elements, but such a plane may have a still lower one. The traction is that of the cut of the lowest rigid work, and on the learned potential another cut's peak is over 10% lower in 4% of planes.", "doubts": ["Some of these results are doubtful; see the notes after them."], "rigid_work_of_separation_J_per_m2": {"r2SCAN": 5.15, "PBEsol": 5.08, "r2SCAN+rVV10": 5.4}, "relaxed_work_of_separation_J_per_m2": {"r2SCAN": 5.06, "PBEsol": 5.01, "r2SCAN+rVV10": 5.32, "HSE06": 5.24}, "relaxed_work_of_separation_in_a_wider_cell_J_per_m2": {"r2SCAN": 1.882, "PBEsol": 2.02, "r2SCAN+rVV10": 2.17, "HSE06": 1.856}, "agreement_on_the_lowest_work": "The methods span 0.314 J/m², or 16% of their mean size.", "peak_traction_GPa": {"r2SCAN": 33.2, "PBEsol": 32.0, "r2SCAN+rVV10": 33.6}, "agreement_on_the_traction": "The methods span 1.6 GPa, or 5% of their mean size.", "opening_at_the_peak_r2SCAN_ang": 0.9, "Griffith_toughness_r2SCAN_MPa_sqrt_m": [0.5, 0.51], "stiffness_along_the_normal_r2SCAN_GPa": 135, "cut": {"bonds_broken_in_the_cell": "2 Be–Se of 2.24 Å", "outermost_atoms": "1 Se on the upper face and 1 Be on the lower", "gap_between_its_atomic_planes_ang": 1.29, "bonds_broken_per_nm2": 15.0, "rigid_work_per_broken_bond_r2SCAN_eV": 2.14}, "perfect_crystal_r2SCAN": {"space_group": "F-43m (216)", "conventional_cell_to_which_the_indices_refer": {"a_ang": 5.167}, "gap_eV": 3.13, "atoms": [{"element": "Be", "neighbours_ang": "4 Se at 2.238", "bader_charge_e": 1.61}, {"element": "Se", "neighbours_ang": "4 Be at 2.238", "bader_charge_e": -1.61}]}, "rigid_opening_r2SCAN": {"columns": ["opening_ang", "energy_J_per_m2", "traction_GPa", "gap_eV", "largest_moment_muB"], "rows": ["0 | 0.0 | 0.0 | 3.13 | –", "0.15 | 0.085 | 10.9 | 3.01 | –", "0.3 | 0.315 | 19.5 | 2.72 | –", "0.45 | 0.658 | 25.7 | 2.26 | –", "0.6 | 1.077 | 29.8 | 1.64 | –", "0.8 | 1.707 | 32.7 | 0.8 | –", "0.9 | 2.037 | 33.2 | 0.41 | –", "1.05 | 2.533 | 32.2 | 0.0 | –", "1.4 | 3.533 | 24.7 | 0.0 | –", "1.9 | 4.437 | 11.6 | 0.0 | 0.15", "2.6 | 4.868 | 3.03 | 0.0 | 0.22", "3.6 | 5.019 | 0.73 | 0.0 | 0.24", "apart | 5.146 | – | 0.0 | 0.25"]}, "starts_on_the_coarser_mesh_r2SCAN": [{"start": "the rigid cut", "work_J_per_m2": 5.47}, {"start": "the potential's lowest", "work_J_per_m2": 5.57}, {"start": "a trial of moments", "work_J_per_m2": 5.06, "ended": "as the one given"}, {"start": "a shake of the best", "work_J_per_m2": 5.06}, {"start": "the potential's lowest", "cells": 2, "cut": "another, which is stepped", "work_J_per_m2": 1.88, "ended": "as the one given"}, {"start": "the potential's lowest", "cells": 2, "cut": "another, which is stepped", "work_J_per_m2": 2.12}, {"start": "the potential's lowest", "cells": 2, "work_J_per_m2": 3.27}, {"start": "a shake of the best", "cells": 2, "cut": "another, which is stepped", "work_J_per_m2": 1.88}], "relaxed_slab_r2SCAN": {"slab_gap_eV": 0.0, "work_function_eV": {"upper_face": 7.06, "lower_face": 4.54}, "moment_muB_per_cell": 0.99, "outermost_atoms_of_the_upper_face": [{"element": "Se", "depth_ang": 0.0, "moved_outwards_ang": -0.03, "moved_sideways_ang": 0.0, "neighbours_ang": "2 Be at 2.209", "bader_charge_e": -0.92, "moment_muB": 0.04}, {"element": "Be", "depth_ang": 1.24, "moved_outwards_ang": 0.02, "moved_sideways_ang": 0.0, "neighbours_ang": "2 Se at 2.209, 2 Se at 2.274", "bader_charge_e": 1.61, "moment_muB": 0.0}], "outermost_atoms_of_the_lower_face": [{"element": "Be", "depth_ang": 0.0, "moved_outwards_ang": -0.12, "moved_sideways_ang": 0.0, "neighbours_ang": "2 Se at 2.165", "bader_charge_e": 1.04, "moment_muB": 0.24}, {"element": "Se", "depth_ang": 1.16, "moved_outwards_ang": 0.01, "moved_sideways_ang": 0.0, "neighbours_ang": "2 Be at 2.165, 2 Be at 2.268", "bader_charge_e": -1.78, "moment_muB": 0.04}], "structure": {"cell_ang": [[3.654, 0.0, 0.0], [0.0, 3.654, 0.0], [0.0, 0.0, 29.3]], "atoms_ang": ["Be 1.827 1.827 6.366", "Se 0.000 1.827 7.529", "Be 3.654 3.654 8.872", "Se 1.827 3.654 10.123", "Be 5.481 5.481 11.451", "Se 3.654 5.481 12.709", "Be 7.308 7.308 14.001", "Se 5.481 7.308 15.293", "Be 9.135 9.135 16.585", "Se 7.308 9.135 17.846", "Be 10.962 10.962 19.175", "Se 9.135 10.962 20.421", "Be 12.788 12.788 21.774", "Se 10.962 12.788 23.017"]}}, "slab_in_the_wider_cell_r2SCAN": {"cell": "5.17 × 5.17 Å", "sort": "a stepped cut, which shares the atoms otherwise between the sides", "slab_gap_eV": 2.76, "ionisation_energy_of_the_highest_filled_level_which_may_be_a_surface_state_eV": 6.0, "outermost_atoms_of_either_face": [{"element": "Be", "depth_ang": 0.0, "neighbours_ang": "2 Se at 1.992", "bader_charge_e": 1.6}, {"element": "Se", "depth_ang": 0.11, "neighbours_ang": "1 Be at 1.992, 2 Be at 2.277", "bader_charge_e": -1.59}, {"element": "Be", "depth_ang": 1.46, "neighbours_ang": "2 Se at 2.248, 2 Se at 2.277", "bader_charge_e": 1.61}], "structure": {"cell_ang": [[3.654, -3.654, 0.0], [3.654, 3.654, 0.0], [0.0, 0.0, 30.6]], "atoms_ang": ["Be -1.827 -1.827 7.361", "Be 0.000 -3.654 8.818", "Se -3.816 -1.827 7.469", "Se 0.162 -1.827 7.469", "Be -3.654 -3.654 8.818", "Be -1.827 -5.481 11.417", "Se -5.481 -3.659 10.128", "Se -1.827 -3.650 10.128", "Be -5.481 -5.481 11.419", "Be -3.654 -7.308 14.001", "Se -7.309 -5.481 12.709", "Se -3.653 -5.481 12.709", "Be -7.308 -7.308 14.001", "Be -5.481 -9.135 16.584", "Se -9.135 -7.308 15.293", "Se -5.481 -7.308 15.293", "Be -9.135 -9.135 16.584", "Be -7.308 -10.962 19.166", "Se -10.962 -9.136 17.876", "Se -7.308 -9.134 17.876", "Be -10.962 -10.962 19.168", "Be -9.135 -12.789 21.767", "Se -12.793 -10.962 20.457", "Se -9.131 -10.962 20.457", "Be -12.789 -12.789 21.768", "Be -10.962 -14.616 23.225", "Se -14.616 -12.951 23.116", "Se -10.962 -12.627 23.116"]}}, "notes_on_the_results": {"doubts": ["The narrow slab relaxed without the dipole correction, though its faces' levels differ by 2.5 eV. With it its ions would move a little, and those levels with them.", "The cut's two faces differ, and charge or a field can pass between them through so thin a slab. The work may then depend on its thickness. The rigid cut has no gap, as is usual for a polar cut, whose work may be much lower with a stepped cut in a larger cell than was searched."]}, "run_times": ["r²SCAN relaxation of the crystal, in VASP (2 atoms): 101 s on 16 vCPUs (AMD EPYC).", "a search of cuts and their faces on the learned potential PET-MAD (14 atoms): 94 s on 16 vCPUs (AMD EPYC).", "r²SCAN relaxation of a slab, in VASP, 8 runs (14 to 28 atoms): 259 to 1,055 s each on 16 vCPUs (AMD EPYC, Intel Xeon).", "r²SCAN trial of moments, in VASP, 3 runs (14 to 28 atoms): 238 to 626 s each on 16 vCPUs (AMD EPYC).", "r²SCAN relaxation of a slab, from a shake, in VASP, 2 runs (14 to 28 atoms): 616 to 695 s each on 16 vCPUs (AMD EPYC, Intel Xeon).", "r²SCAN single point of the closed cell, in VASP, 2 runs (14 atoms): 55 to 79 s each on 16 vCPUs (AMD EPYC).", "r²SCAN single point of a slab, in VASP, 8 runs (14 to 28 atoms): 118 to 1,499 s each on 16 vCPUs (AMD EPYC, Intel Xeon).", "r²SCAN single point of a partly opened cut, in VASP, 11 runs (14 atoms): 126 to 389 s each on 16 vCPUs (AMD EPYC, Intel Xeon).", "PBEsol relaxation of the crystal, in VASP (2 atoms): 18 s on 16 vCPUs (Intel Xeon).", "PBEsol single point of the closed cell, in VASP (14 atoms): 32 s on 16 vCPUs (Intel Xeon).", "PBEsol single point of a slab, in VASP, 4 runs (14 to 28 atoms): 214 to 465 s each on 16 vCPUs (AMD EPYC, Intel Xeon).", "PBEsol single point of a partly opened cut, in VASP (14 atoms): 50 s on 16 vCPUs (AMD EPYC).", "r²SCAN+rVV10 single point of the closed cell, in VASP (14 atoms): 119 s on 16 vCPUs (AMD EPYC).", "r²SCAN+rVV10 single point of a slab, in VASP, 4 runs (14 to 28 atoms): 560 to 1,786 s each on 16 vCPUs (AMD EPYC).", "r²SCAN+rVV10 single point of a partly opened cut, in VASP (14 atoms): 182 s on 16 vCPUs (AMD EPYC).", "HSE06 single point of the closed cell, in VASP (14 atoms): 138 s on 32 vCPUs (Intel Xeon).", "HSE06 single point of a slab, in VASP, 3 runs (14 to 28 atoms): 382 to 3,023 s each on 32 vCPUs (AMD EPYC, Intel Xeon).", "a search of faces in a wider cell on the learned potential PET-MAD, 13 runs (28 to 56 atoms): 671 to 8,006 s each on 16 vCPUs (AMD EPYC, Intel Xeon).", "r²SCAN phonons and stiffness of the unstrained crystal, in VASP (32 atoms): 824 s on 32 vCPUs (Intel Xeon)."]}